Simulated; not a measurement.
{"title": "Ordered monolayers of R–C≡CH (R = phenyl) on bare Ag(111)", "method": "Plane-wave PAW DFT in VASP 6.6.1, at 0 K with no vibrations. rev-vdW-DF2 relaxed the structures, and r²SCAN+rVV10, optB88-vdW and BEEF-vdW are single points on those. The three vdW-DFs use VASP's recommended PAW datasets at 500 eV, and r²SCAN+rVV10 harder ones at 600 eV. The single points have real-space projectors, a dipole correction and on a metal a finer mesh of k-points than the relaxations. Smearing is Gaussian, of 0.15 eV on a metal and otherwise 0.03, and energies are extrapolated to none. At each density, rigid molecules with extended chains were packed from random starts, the learned potential PET-MAD-S with D3 relaxed and varied the best of those, and DFT relaxed the lowest few. The free molecule is the lowest of up to four conformers, with its chain extended.", "known_errors": "This kind of calculation missed our marks against measured monolayers, each of which was compared at its measured density, or else at the one with the lowest energy per molecule. For 33 layers the change of work function was off by 0.5 to 0.6 eV (69 to 87%, by the functional), mostly too negative, which is about as poor as guessing one value. Only 8 of those were measured from a clean face, and there rev-vdW-DF2 was off by 0.4 eV (56%). The tilts of 22 were off by 23° (109%), mostly too large. The thicknesses of 13 were off by 18%, and the densities of 18 by 19%, both mostly too small. The energies are unchecked. A second, harder search of 55 random layers found a packing over 0.1 eV lower for 3 of them, by up to 0.3 eV (16%). It moved their changes of work function, which depend strongly on the packing, by about 0.14 eV (12%) on average, and by up to 1.6 eV. Finer k-points moved 16 layers' energies by at most 0.02 eV (0.3% on average). The layer is a perfect crystal with at most three molecules in its cell, on a flat face. So small a cell can space the heads unevenly, which overstates a layer's crowding. A real layer has disordered chains, domains and pinholes, and may rebuild the face, as thiolates do on Cu, Ag and Au by binding adatoms. The search started from the stated form of the head, with acidic protons free to move, so another form may be lower. No barrier to forming the layer, or to its falling apart, was calculated. The energies leave out the entropy that a gas loses on binding, and any solvent, so they don't by themselves say which density forms. ", "face": {"name": "bare Ag(111)", "made": "The slab was cut from the bulk crystal, with 4 atomic layers. The lowest 2 are held at the bulk's places. It keeps the lattice constants of r²SCAN+rVV10, and was relaxed again in each layer's own cell."}, "molecule": {"formula": "C₈H₆", "smiles": "C#Cc1ccccc1", "R": "phenyl"}, "equation": "R–C≡CH → RCC* + ½ H₂", "notation": "* marks what is on the face, and a negative energy is downhill from the clean face and the gas. A tilt is from the face's normal, and the thickness runs from the clean face's highest atom to each molecule's highest, both other than H, and is averaged over the cell's molecules. The change of work function is that of the vacuum level over the face, against that under the slab.", "layers": [{"molecules_per_nm²": 4.63, "area_per_molecule_Å²": 21.6, "molecules_in_the_cell": 2, "k_points": "5×8", "energy_of_the_equation_per_molecule_eV": {"rev-vdW-DF2": -0.46, "r²SCAN+rVV10": -0.62, "optB88-vdW": -0.57, "BEEF-vdW": -0.05}, "energy_per_area_in_rev-vdW-DF2_eV_per_nm²": -2.1, "change_of_work_function_eV": {"rev-vdW-DF2": -1.5, "r²SCAN+rVV10": -1.48, "optB88-vdW": -1.47, "BEEF-vdW": -1.32}, "work_function_of_the_clean_slab_eV": {"rev-vdW-DF2": 4.78, "r²SCAN+rVV10": 4.53, "optB88-vdW": 4.79, "BEEF-vdW": 4.65}, "tilt_of_each_tail_degrees": [13, 13], "thickness_Å": 6.8, "each_molecule's_bonds_to_the_face_Å": ["C–Ag 2.23, C–Ag 2.27, C–Ag 2.28", "C–Ag 2.22, C–Ag 2.26, C–Ag 2.30"], "packings_relaxed_with_the_potential": 63, "DFT's_other_packings_above_it_eV_per_molecule": [0.0, 0.03]}, {"molecules_per_nm²": 3.97, "area_per_molecule_Å²": 25.2, "molecules_in_the_cell": 2, "k_points": "4×9", "energy_of_the_equation_per_molecule_eV": {"rev-vdW-DF2": -0.41, "r²SCAN+rVV10": -0.59, "optB88-vdW": -0.53, "BEEF-vdW": 0.02}, "energy_per_area_in_rev-vdW-DF2_eV_per_nm²": -1.6, "change_of_work_function_eV": {"rev-vdW-DF2": -1.2, "r²SCAN+rVV10": -1.18, "optB88-vdW": -1.17, "BEEF-vdW": -1.02}, "work_function_of_the_clean_slab_eV": {"rev-vdW-DF2": 4.8, "r²SCAN+rVV10": 4.55, "optB88-vdW": 4.81, "BEEF-vdW": 4.67}, "tilt_of_each_tail_degrees": [53, 26], "thickness_Å": 5.8, "each_molecule's_bonds_to_the_face_Å": ["C–Ag 2.16, C–Ag 2.38, C–Ag 2.39", "C–Ag 2.21, C–Ag 2.27, C–Ag 2.34"], "packings_relaxed_with_the_potential": 58, "DFT's_other_packings_above_it_eV_per_molecule": [0.02, 0.04]}, {"molecules_per_nm²": 3.47, "area_per_molecule_Å²": 28.8, "molecules_in_the_cell": 1, "k_points": "8×8", "energy_of_the_equation_per_molecule_eV": {"rev-vdW-DF2": -0.32, "r²SCAN+rVV10": -0.5, "optB88-vdW": -0.42, "BEEF-vdW": 0.06}, "energy_per_area_in_rev-vdW-DF2_eV_per_nm²": -1.1, "change_of_work_function_eV": {"rev-vdW-DF2": -1.19, "r²SCAN+rVV10": -1.17, "optB88-vdW": -1.16, "BEEF-vdW": -1.0}, "work_function_of_the_clean_slab_eV": {"rev-vdW-DF2": 4.76, "r²SCAN+rVV10": 4.51, "optB88-vdW": 4.77, "BEEF-vdW": 4.63}, "tilt_of_each_tail_degrees": [37], "thickness_Å": 6.0, "each_molecule's_bonds_to_the_face_Å": ["C–Ag 2.20, C–Ag 2.28, C–Ag 2.35"], "packings_relaxed_with_the_potential": 51, "DFT's_other_packings_above_it_eV_per_molecule": [0.0, 0.01]}], "between_the_densities": {"molecules_per_nm²_with_the_lowest_energy_per_molecule": {"rev-vdW-DF2": 4.63, "r²SCAN+rVV10": 4.63, "optB88-vdW": 4.63, "BEEF-vdW": 4.63}, "one_density_is_within_0.05_eV_of_the_lowest_in_every_method": true, "energy_of_each_added_molecule_eV": {"from 3.47 to 3.97 per nm²": {"rev-vdW-DF2": -1.0, "r²SCAN+rVV10": -1.3, "optB88-vdW": -1.3, "BEEF-vdW": -0.2}, "from 3.97 to 4.63 per nm²": {"rev-vdW-DF2": -0.8, "r²SCAN+rVV10": -0.8, "optB88-vdW": -0.8, "BEEF-vdW": -0.5}}, "note": "An added molecule's energy is a small difference between two layers, which magnifies their errors several times."}, "structure_of_one_layer": {"molecules_per_nm²": 4.63, "cell_Å": [[-8.648, 0.0, 0.0], [0.0, -4.993, 0.0], [0.0, 0.0, 36.0]], "atoms_Å": ["Ag -2.88 -3.33 1.00 held", "Ag -1.44 -4.16 3.35 held", "Ag -0.00 -4.97 5.72", "Ag -7.18 -0.80 8.10", "Ag 0.00 -3.33 1.00 held", "Ag -7.21 -4.16 3.35 held", "Ag -5.79 -5.00 5.73", "Ag -4.31 -0.84 8.09", "Ag -1.44 -0.83 1.00 held", "Ag 0.00 -1.66 3.35 held", "Ag -7.19 -2.50 5.72", "Ag -5.79 -3.29 8.08", "Ag -5.77 -3.33 1.00 held", "Ag -4.32 -4.16 3.35 held", "Ag -2.86 -4.99 5.72", "Ag -1.46 -0.80 8.08", "Ag -7.21 -0.83 1.00 held", "Ag -5.77 -1.66 3.35 held", "Ag -4.32 -2.47 5.72", "Ag -2.86 -3.30 8.10", "Ag -4.32 -0.83 1.00 held", "Ag -2.88 -1.66 3.35 held", "Ag -1.46 -2.50 5.73", "Ag 0.00 -3.34 8.08", "C -4.29 0.88 9.58", "C -4.55 0.84 10.80", "C -4.87 0.81 12.18", "C -4.29 1.74 13.07", "C -4.62 1.71 14.43", "C -5.52 0.76 14.91", "C -6.10 -0.16 14.04", "C -5.78 -0.15 12.68", "H -3.59 2.49 12.69", "H -4.17 2.44 15.10", "H -5.77 0.74 15.98", "H -6.81 -0.91 14.41", "H -6.23 -0.86 11.99", "C -8.59 -1.64 9.59", "C -8.87 -1.67 10.80", "C -9.19 -1.69 12.18", "C -10.11 -0.76 12.71", "C -10.42 -0.78 14.07", "C -9.83 -1.73 14.91", "C -8.93 -2.66 14.39", "C -8.61 -2.65 13.04", "H -10.56 -0.02 12.05", "H -11.13 -0.05 14.47", "H -10.08 -1.75 15.97", "H -8.47 -3.41 15.04", "H -7.90 -3.37 12.63"]}, "run_times": ["rev-vdW-DF2 relaxation of a molecule in VASP, with the learned potential PET-MAD-S choosing the steps (14 atoms): 182 s on 32 vCPUs (AMD EPYC).", "single points of a molecule in VASP, in rev-vdW-DF2, optB88-vdW, BEEF-vdW (14 atoms): 249 s on 32 vCPUs (AMD EPYC).", "single points of a molecule in VASP, in r²SCAN+rVV10 (14 atoms): 200 s on 32 vCPUs (AMD EPYC).", "rev-vdW-DF2 relaxation of a molecule in VASP, with the learned potential PET-MAD-S choosing the steps (2 atoms): 160 s on 8 vCPUs (AMD EPYC).", "single points of a molecule in VASP, in rev-vdW-DF2, optB88-vdW, BEEF-vdW (2 atoms): 206 s on 8 vCPUs (AMD EPYC).", "single points of a molecule in VASP, in r²SCAN+rVV10 (2 atoms): 183 s on 8 vCPUs (AMD EPYC).", "search over packings with the learned potential PET-MAD-S and D3, 2 runs (50 to 54 atoms): 237 to 358 s each on 32 vCPUs (AMD EPYC).", "rev-vdW-DF2 relaxation in VASP, with the learned potential PET-MAD-S choosing the steps, 15 runs (16 to 50 atoms): 473 to 1,370 s each on 16 vCPUs (AMD EPYC, Intel Xeon).", "single points in VASP, in rev-vdW-DF2, optB88-vdW, BEEF-vdW, 10 runs (16 to 50 atoms): 820 to 2,613 s each on 16 vCPUs (AMD EPYC, Intel Xeon).", "single points in VASP, in r²SCAN+rVV10, 6 runs (16 to 54 atoms): 1,733 to 3,695 s each on 32 vCPUs (AMD EPYC).", "single points in VASP, in rev-vdW-DF2, with spin, 2 runs (29 to 50 atoms): 698 to 753 s each on 16 vCPUs (AMD EPYC, Intel Xeon).", "rev-vdW-DF2 relaxation in VASP, with the learned potential PET-MAD-S choosing the steps, 3 runs (54 atoms): 1,152 to 2,672 s each on 32 vCPUs (AMD EPYC).", "single points in VASP, in rev-vdW-DF2, optB88-vdW, BEEF-vdW, 2 runs (54 atoms): 1,652 to 2,014 s each on 32 vCPUs (AMD EPYC, Intel Xeon).", "single points in VASP, in rev-vdW-DF2, with spin (54 atoms): 499 s on 32 vCPUs (AMD EPYC).", "search over packings with the learned potential PET-MAD-S and D3 (29 atoms): 109 s on 16 vCPUs (AMD EPYC)."]}